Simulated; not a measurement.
{"material": "F-43m BP(100) on Pnma BiF₃(010)", "family": "junctions of semiconductors and insulators", "design": {"substrate": "BiF3", "film": "BP", "fit": 1}, "method": "One abrupt interface between two stoichiometric slabs in vacuum, at 0 K, with the film strained to the substrate. Indices are on the axes of each space group's standard setting. Each crystal was relaxed beforehand in r²SCAN+rVV10 in VASP. The learned potential PET-MAD ranked its faces and endings, and with D3 chose the arrangement, and but for magnetic metals and some other magnets set the film's thinning and inner displacements and each slab's far face, which DFT holds as they are. r²SCAN+rVV10 in our DFT code (PAW, 480 eV, dipole correction) relaxed up to 6 Å on each side of the interface, and the same atoms of each slab alone, for up to three pairs of endings. The values are those of the pair with the highest work of separation less the cost of its two cuts, which is the potential's less what the bare slabs gain in DFT. Band edges are those of the unstrained bulk crystals in HSE06, plus any spin–orbit shift, lined up by the atoms' potentials in each slab's middle, and followed to the interface along any field there. The spin–orbit shifts of BiF₃ are HSE06's own, on that build. They're how far the whole zone's edges move, against the mean potential, when the coupling is turned on.", "check_against_measurements": {"summary": "The valence offsets were compared with published measurements on 103 pairs, whatever face was measured, and the conduction offsets on 40, many of them derived from measured gaps. They were 0.91 and 0.93 eV off (root mean square). Half of the valence offsets were within 0.38 eV, but 19 missed by over 1 eV, and the worst by 3.9 eV. Sorted afterwards, those with a face that is said to be made neutral by a partly filled plane, or with a warning of a field, did no better than predicting no change, and those with a gap of over 6 eV were about 1.2 eV off. The work and the dipole are unchecked. About a fifth of the library was added after this comparison: most of its magnets, ordered alloys and semimetals, every crystal of over 24 atoms, and those with Pr, Nd or a noble gas.", "properties": {"valence offset": {"bar": "missed, with a mean error in a change of 0.92 eV, against a bar of 0.35 and 1.76 for predicting no change", "least_change_taken_as_resolved": "0.95 eV"}, "conduction offset": {"bar": "missed, with a mean error in a change of 0.70 eV, against a bar of 0.35 and 1.42 for predicting no change", "least_change_taken_as_resolved": "0.95 eV"}}}, "known_limit": "Our DFT code often warns that a k-mesh, which is shifted off Γ, lacks the crystal's symmetry. For 107 bulk crystals with that warning, the HSE06 gaps were within 0.1 eV of VASP's. Its effect on the slabs is untested.", "warnings": ["Nothing tests how far the two crystals would react in time, or whether this interface could be grown. Other faces, endings or oxygen contents can give very different values."], "caution": "Some of these results are doubtful; see the notes after them.", "substrate": {"formula": "BiF3", "space_group": "Pnma", "lattice_lengths_A": [6.781, 7.146, 4.369], "face": "(010)", "cells_in_the_ending": 1, "outer_planes_before_relaxing": "F₂, Bi₂F₂ at 1.3 Å, F₂ at 2.6 Å", "on_the_relaxed_bare_face": "each element's outermost atom lies at a depth of 0.0 Å for F and 1.3 Å for Bi", "hse06_gap_eV": 5.42, "r2scan_rvv10_gap_without_spin_orbit_coupling_eV": 5.67, "spin_orbit_coupling_included": true, "bare_ionisation_energy_eV": 9.49, "bare_electron_affinity_eV": 4.08}, "film": {"formula": "BP", "space_group": "F-43m", "lattice_lengths_A": [4.527, 4.527, 4.527], "face": "(100)", "cells_in_the_ending": 2, "outer_planes_before_relaxing": "B, P₂ at 1.1 Å, B₂ at 2.3 Å", "on_the_relaxed_bare_face": "each element's outermost atom lies at a depth of 0.0 Å for B and 0.2 Å for P", "note": "The lattice lengths are the unstrained crystal's, and the bare levels the strained film's.", "hse06_gap_eV": 1.95, "r2scan_rvv10_gap_without_spin_orbit_coupling_eV": 1.38, "spin_orbit_coupling_included": false, "bare_ionisation_energy_eV": 5.29, "bare_electron_affinity_eV": 3.34}, "fit": "6 cells of BP(100) on 2 of BiF₃(010), with [010] along [001], in 59.3 Å² and 216 atoms; the film is strained by −0.1% and −3.5% in the plane and +1.1% along its normal", "values": {"valence_offset_eV": 4.68, "conduction_offset_eV": 1.21, "work_of_separation_J_per_m2": null, "shortest_distance_across_A": 1.38, "interface_dipole_eV": 0.48, "alignment": "staggered (type II), with the lower conduction edge in BiF₃ and the higher valence edge in BP"}, "standard_errors": {}, "definitions": {"valence_offset_eV": "The film's valence edge less the substrate's.", "conduction_offset_eV": "The film's conduction edge less the substrate's.", "work_of_separation_J_per_m2": "The energy to part the interface into two relaxed slabs, with the film still strained.", "shortest_distance_across_A": "The shortest distance between an atom of the substrate and one of the film.", "interface_dipole_eV": "How far joining raises the film's levels against the substrate's, from where a common vacuum level puts them."}, "search": ["BiF₃ ends, before relaxing and in one cell of its face, in F₂, Bi₂F₂ at 1.3 Å, F₂ at 2.6 Å", "BP(100) is made neutral by a partly filled outer plane, and ends, before relaxing and in 2 cells of its face, in B, P₂ at 1.1 Å, B₂ at 2.3 Å"], "other_endings": null, "bonding": "shortest distance across 1.38 Å (B–F, the film's atom first); contacts within 1.17 times their covalent radii and 0.7 Å of both atoms' shortest: B–F 3.4 per nm² at 1.38 Å, B–Bi 1.7 per nm² at 2.32 Å", "structure": {"cell_A": [[4.369, 0.0, 0.0], [0.0, 13.561, 0.0], [0.0, 0.0, 57.6]], "symbols": "F F Bi Bi F F F F F F Bi Bi F F F F F F Bi Bi F F F F F F Bi Bi F F F F F F Bi Bi F F F F F F Bi Bi F F F F F F Bi Bi F F F F F F Bi Bi F F F F F F Bi Bi F F F F F F Bi Bi F F F F F F Bi Bi F F F F F F Bi Bi F F F F B P P B B P P B B P P B B P P B B P P B B P P B B P P B B P P B B P P B B P P B B P P B B P P B B P P B B P P B B P P B B P P B B P P B B P P B B P P B B P P B B P P B B P P B B P P B B P P B B P P B B P P B B P P B B P P B B P P B B P P B", "substrate_atoms": 96, "positions_from_the_learned_potential_A": [[2.68, 4.44, 6.57], [3.87, 1.04, 6.57], [3.96, 5.99, 7.85], [2.58, 2.6, 7.85], [0.31, 3.41, 7.9], [1.88, 0.02, 7.91], [3.91, 1.08, 9.19], [2.64, 4.47, 9.19], [0.41, 5.68, 10.16], [1.77, 2.29, 10.16], [0.29, 0.84, 11.46], [1.88, 4.24, 11.46], [4.07, 3.29, 11.47], [2.48, 6.68, 11.47], [1.76, 2.28, 12.78], [0.43, 5.67, 12.78], [2.61, 4.5, 13.75], [3.94, 1.11, 13.75], [4.07, 5.9, 15.05], [2.48, 2.51, 15.05], [0.3, 3.49, 15.05], [1.88, 0.1, 15.05], [3.94, 1.11, 16.35], [2.61, 4.5, 16.35], [0.43, 5.67, 17.32], [1.76, 2.28, 17.32], [0.3, 0.88, 18.62], [1.89, 4.27, 18.62], [4.07, 3.29, 18.62], [2.48, 6.68, 18.62], [1.76, 2.28, 19.92], [0.43, 5.67, 19.92], [2.61, 4.5, 20.9], [3.94, 1.11, 20.9], [4.14, 5.95, 22.21], [2.45, 2.53, 22.12], [0.29, 3.43, 22.23], [1.93, 0.09, 22.2], [4.01, 1.1, 23.58], [2.53, 4.5, 23.56], [0.42, 5.62, 24.51], [1.83, 2.16, 24.63], [0.28, 0.91, 25.61], [1.71, 4.46, 25.72], [4.14, 3.19, 25.7], [2.28, 6.61, 26.39], [1.14, 2.6, 27.93], [0.17, 5.34, 27.12], [2.68, 11.22, 6.57], [3.87, 7.82, 6.57], [3.96, 12.77, 7.85], [2.58, 9.38, 7.85], [0.31, 10.19, 7.9], [1.88, 6.8, 7.91], [3.91, 7.86, 9.19], [2.64, 11.25, 9.19], [0.41, 12.46, 10.16], [1.77, 9.07, 10.16], [0.29, 7.62, 11.46], [1.88, 11.02, 11.46], [4.07, 10.07, 11.47], [2.48, 13.46, 11.47], [1.76, 9.06, 12.78], [0.43, 12.45, 12.78], [2.61, 11.28, 13.75], [3.94, 7.89, 13.75], [4.07, 12.68, 15.05], [2.48, 9.29, 15.05], [0.3, 10.27, 15.05], [1.88, 6.88, 15.05], [3.94, 7.89, 16.35], [2.61, 11.28, 16.35], [0.43, 12.45, 17.32], [1.76, 9.06, 17.32], [0.3, 7.66, 18.62], [1.89, 11.05, 18.62], [4.07, 10.07, 18.62], [2.48, 13.46, 18.62], [1.76, 9.06, 19.92], [0.43, 12.45, 19.92], [2.61, 11.28, 20.9], [3.94, 7.89, 20.9], [4.05, 12.6, 22.1], [2.51, 9.18, 22.21], [0.24, 10.28, 22.23], [1.88, 6.86, 22.16], [3.92, 7.85, 23.41], [2.58, 11.36, 23.54], [0.38, 12.48, 24.66], [1.82, 9.15, 24.5], [0.21, 7.66, 26.75], [2.02, 10.9, 25.69], [4.17, 10.24, 25.97], [2.43, 0.05, 26.09], [1.97, 9.17, 27.12], [0.16, 12.3, 27.8], [2.65, 9.8, 51.03], [1.44, 6.53, 50.74], [3.87, 8.56, 50.75], [0.47, 5.29, 49.54], [2.66, 7.55, 49.54], [3.75, 6.42, 48.39], [1.56, 8.67, 48.39], [2.66, 9.8, 47.25], [0.47, 7.54, 47.25], [1.56, 6.41, 46.11], [3.75, 8.67, 46.11], [0.47, 5.28, 44.96], [2.65, 7.54, 44.96], [3.75, 6.41, 43.82], [1.56, 8.67, 43.82], [2.65, 5.28, 42.68], [0.47, 7.54, 42.68], [1.56, 6.41, 41.53], [3.75, 8.67, 41.53], [0.47, 9.8, 40.39], [2.65, 7.54, 40.39], [3.75, 6.41, 39.24], [1.56, 8.67, 39.24], [2.65, 9.8, 38.1], [0.47, 7.54, 38.1], [1.56, 6.41, 36.96], [3.75, 8.67, 36.96], [0.47, 5.28, 35.81], [2.65, 7.54, 35.81], [3.75, 6.41, 34.68], [1.56, 8.68, 34.68], [2.64, 9.81, 33.53], [0.46, 7.55, 33.54], [1.56, 6.41, 32.43], [3.73, 8.68, 32.4], [0.44, 9.81, 31.24], [2.63, 7.53, 31.28], [3.73, 6.4, 30.16], [1.51, 8.61, 30.14], [0.35, 7.58, 29.08], [2.65, 5.28, 51.03], [1.44, 2.01, 50.74], [3.87, 4.04, 50.75], [0.47, 0.76, 49.54], [2.66, 3.02, 49.54], [3.75, 1.9, 48.39], [1.56, 4.15, 48.39], [2.66, 5.28, 47.25], [0.47, 3.02, 47.25], [1.56, 1.89, 46.11], [3.75, 4.15, 46.11], [0.47, 0.76, 44.96], [2.65, 3.02, 44.96], [3.75, 1.89, 43.82], [1.56, 4.15, 43.82], [2.65, 0.76, 42.68], [0.47, 3.02, 42.68], [1.56, 1.89, 41.53], [3.75, 4.15, 41.53], [0.47, 5.28, 40.39], [2.65, 3.02, 40.39], [3.75, 1.89, 39.24], [1.56, 4.15, 39.24], [2.65, 5.28, 38.1], [0.47, 3.02, 38.1], [1.56, 1.89, 36.96], [3.75, 4.15, 36.96], [0.47, 0.76, 35.81], [2.65, 3.02, 35.81], [3.75, 1.89, 34.66], [1.57, 4.15, 34.67], [2.67, 5.28, 33.54], [0.49, 3.01, 33.52], [1.58, 1.9, 32.36], [3.77, 4.15, 32.4], [0.49, 5.28, 31.26], [2.69, 3.05, 31.22], [3.77, 1.93, 30.06], [1.7, 4.31, 30.09], [0.73, 2.96, 29.16], [2.65, 0.76, 51.03], [1.44, 11.05, 50.74], [3.87, 13.08, 50.75], [0.47, 9.81, 49.54], [2.66, 12.07, 49.54], [3.75, 10.94, 48.39], [1.56, 13.19, 48.39], [2.66, 0.76, 47.25], [0.47, 12.06, 47.25], [1.56, 10.93, 46.11], [3.75, 13.19, 46.11], [0.47, 9.8, 44.96], [2.65, 12.06, 44.96], [3.75, 10.93, 43.82], [1.56, 13.19, 43.82], [2.65, 9.8, 42.68], [0.47, 12.06, 42.68], [1.56, 10.93, 41.53], [3.75, 13.19, 41.53], [0.47, 0.76, 40.39], [2.65, 12.06, 40.39], [3.75, 10.93, 39.24], [1.56, 13.19, 39.24], [2.65, 0.76, 38.1], [0.47, 12.06, 38.1], [1.56, 10.93, 36.96], [3.75, 13.19, 36.96], [0.47, 9.8, 35.81], [2.65, 12.06, 35.81], [3.75, 10.94, 34.67], [1.56, 13.2, 34.66], [2.66, 0.76, 33.51], [0.46, 12.07, 33.52], [1.55, 10.93, 32.38], [3.75, 13.2, 32.36], [0.49, 0.77, 31.2], [2.64, 12.05, 31.22], [3.64, 10.82, 30.06], [1.59, 13.2, 30.06], [0.34, 12.1, 29.11]], "relaxed_positions_A": [[2.68, 4.44, 6.57], [3.87, 1.04, 6.57], [3.96, 5.99, 7.85], [2.58, 2.6, 7.85], [0.31, 3.41, 7.9], [1.88, 0.02, 7.91], [3.91, 1.08, 9.19], [2.64, 4.47, 9.19], [0.41, 5.68, 10.16], [1.77, 2.29, 10.16], [0.29, 0.84, 11.46], [1.88, 4.24, 11.46], [4.07, 3.29, 11.47], [2.48, 6.68, 11.47], [1.76, 2.28, 12.78], [0.43, 5.67, 12.78], [2.61, 4.5, 13.75], [3.94, 1.11, 13.75], [4.07, 5.9, 15.05], [2.48, 2.51, 15.05], [0.3, 3.49, 15.05], [1.88, 0.1, 15.05], [3.94, 1.11, 16.35], [2.61, 4.5, 16.35], [0.43, 5.67, 17.32], [1.76, 2.28, 17.32], [0.3, 0.88, 18.62], [1.89, 4.27, 18.62], [4.07, 3.29, 18.62], [2.48, 6.68, 18.62], [1.76, 2.28, 19.92], [0.43, 5.67, 19.92], [2.61, 4.5, 20.9], [3.94, 1.11, 20.9], [4.11, 5.98, 22.22], [2.45, 2.57, 22.19], [0.3, 3.44, 22.21], [1.9, 0.1, 22.18], [3.94, 1.14, 23.59], [2.57, 4.48, 23.55], [0.47, 5.6, 24.38], [1.71, 2.22, 24.57], [0.24, 0.92, 25.67], [1.63, 4.49, 25.76], [4.07, 3.15, 25.76], [2.07, 6.64, 26.33], [1.52, 2.34, 27.7], [-0.08, 5.36, 26.88], [2.68, 11.22, 6.57], [3.87, 7.82, 6.57], [3.96, 12.77, 7.85], [2.58, 9.38, 7.85], [0.31, 10.19, 7.9], [1.88, 6.8, 7.91], [3.91, 7.86, 9.19], [2.64, 11.25, 9.19], [0.41, 12.46, 10.16], [1.77, 9.07, 10.16], [0.29, 7.62, 11.46], [1.88, 11.02, 11.46], [4.07, 10.07, 11.47], [2.48, 13.46, 11.47], [1.76, 9.06, 12.78], [0.43, 12.45, 12.78], [2.61, 11.28, 13.75], [3.94, 7.89, 13.75], [4.07, 12.68, 15.05], [2.48, 9.29, 15.05], [0.3, 10.27, 15.05], [1.88, 6.88, 15.05], [3.94, 7.89, 16.35], [2.61, 11.28, 16.35], [0.43, 12.45, 17.32], [1.76, 9.06, 17.32], [0.3, 7.66, 18.62], [1.89, 11.05, 18.62], [4.07, 10.07, 18.62], [2.48, 13.46, 18.62], [1.76, 9.06, 19.92], [0.43, 12.45, 19.92], [2.61, 11.28, 20.9], [3.94, 7.89, 20.9], [4.03, 12.66, 22.14], [2.51, 9.24, 22.23], [0.24, 10.29, 22.24], [1.86, 6.88, 22.15], [3.88, 7.86, 23.41], [2.57, 11.37, 23.51], [0.39, 12.52, 24.55], [1.76, 9.23, 24.42], [-0.04, 7.72, 26.66], [1.94, 10.94, 25.67], [4.08, 10.27, 25.84], [2.43, 0.05, 25.91], [1.85, 9.19, 26.98], [0.1, 12.31, 27.64], [2.88, 9.55, 50.76], [1.67, 6.28, 50.47], [4.09, 8.31, 50.47], [0.7, 5.04, 49.27], [2.88, 7.3, 49.27], [3.97, 6.17, 48.11], [1.79, 8.42, 48.11], [2.88, 9.55, 46.97], [0.7, 7.29, 46.98], [1.79, 6.16, 45.83], [3.97, 8.42, 45.83], [0.69, 5.03, 44.69], [2.88, 7.29, 44.69], [3.97, 6.16, 43.55], [1.79, 8.42, 43.55], [2.88, 5.03, 42.4], [0.69, 7.29, 42.4], [1.79, 6.16, 41.26], [3.97, 8.42, 41.26], [0.69, 9.55, 40.11], [2.88, 7.29, 40.11], [3.97, 6.16, 38.97], [1.79, 8.42, 38.97], [2.88, 9.55, 37.83], [0.69, 7.29, 37.83], [1.79, 6.16, 36.68], [3.97, 8.42, 36.68], [0.69, 5.03, 35.54], [2.88, 7.29, 35.54], [3.97, 6.16, 34.41], [1.79, 8.43, 34.4], [2.88, 9.56, 33.25], [0.68, 7.3, 33.28], [1.78, 6.16, 32.19], [3.97, 8.42, 32.11], [0.68, 9.56, 30.93], [2.83, 7.26, 31.03], [3.91, 6.08, 29.93], [1.75, 8.34, 29.84], [0.39, 7.42, 28.93], [2.88, 5.03, 50.76], [1.67, 1.76, 50.47], [4.09, 3.79, 50.47], [0.7, 0.52, 49.27], [2.88, 2.78, 49.27], [3.97, 1.65, 48.11], [1.79, 3.9, 48.11], [2.88, 5.03, 46.97], [0.7, 2.77, 46.98], [1.79, 1.64, 45.83], [3.97, 3.9, 45.83], [0.69, 0.51, 44.69], [2.88, 2.77, 44.69], [3.97, 1.64, 43.55], [1.79, 3.9, 43.55], [2.88, 0.51, 42.4], [0.69, 2.77, 42.4], [1.79, 1.64, 41.26], [3.97, 3.9, 41.26], [0.69, 5.03, 40.11], [2.88, 2.77, 40.11], [3.97, 1.64, 38.97], [1.79, 3.9, 38.97], [2.88, 5.03, 37.83], [0.69, 2.77, 37.83], [1.79, 1.64, 36.68], [3.97, 3.9, 36.68], [0.69, 0.51, 35.54], [2.88, 2.77, 35.54], [3.98, 1.64, 34.38], [1.79, 3.9, 34.41], [2.89, 5.02, 33.28], [0.73, 2.75, 33.25], [1.82, 1.65, 32.06], [4.01, 3.89, 32.14], [0.73, 5.03, 31.02], [2.96, 2.8, 30.93], [4.02, 1.68, 29.71], [1.96, 4.12, 29.84], [1.04, 2.73, 28.92], [2.88, 0.51, 50.76], [1.67, 10.8, 50.47], [4.09, 12.83, 50.47], [0.7, 9.56, 49.27], [2.88, 11.82, 49.27], [3.97, 10.69, 48.11], [1.79, 12.94, 48.11], [2.88, 0.51, 46.97], [0.7, 11.81, 46.98], [1.79, 10.68, 45.83], [3.97, 12.94, 45.83], [0.69, 9.55, 44.69], [2.88, 11.81, 44.69], [3.97, 10.68, 43.55], [1.79, 12.94, 43.55], [2.88, 9.55, 42.4], [0.69, 11.81, 42.4], [1.79, 10.68, 41.26], [3.97, 12.94, 41.26], [0.69, 0.51, 40.11], [2.88, 11.81, 40.11], [3.97, 10.68, 38.97], [1.79, 12.94, 38.97], [2.88, 0.51, 37.83], [0.69, 11.81, 37.83], [1.79, 10.68, 36.68], [3.97, 12.94, 36.68], [0.69, 9.55, 35.54], [2.88, 11.81, 35.54], [3.97, 10.69, 34.38], [1.79, 12.95, 34.38], [2.9, 0.51, 33.22], [0.7, 11.82, 33.23], [1.78, 10.68, 32.09], [3.98, 12.94, 32.05], [0.73, 0.51, 30.89], [2.87, 11.79, 30.91], [3.86, 10.54, 29.73], [1.86, 12.95, 29.72], [0.49, 11.93, 28.9]], "largest_force_eV_per_A": 0.208}, "notes_on_the_results": {"warnings": ["Alone, the slab of BP has states deep in its gap, as a face that isn't fully reconstructed does. Its bare levels, the dipole and the work may therefore be far from a real surface's, and so may the line-up where the crystals hardly bond.", "The joined cell has next to no gap in r²SCAN, so the offsets depend on how the states there are filled.", "The comparison with measurements had no search of the whole zone, and took every spin–orbit shift from r²SCAN, so it doesn't test how the edges of BiF₃ are found here."], "why_null": "Values of other_endings and work_of_separation_J_per_m2 that aren't known to be sound are left out."}, "run_times": ["structure search with the learned potential PET-MAD and D3 (216 atoms): 780 s on 16 vCPUs (AMD EPYC).", "r²SCAN+rVV10 potentials and edges of a bulk crystal in our DFT code, 2 runs (2 to 16 atoms): 6 s each on 16 vCPUs (AMD EPYC, Intel Xeon).", "HSE06 band edges of a bulk crystal in our DFT code, 2 runs (2 to 16 atoms): 7 to 12 s each on 16 vCPUs (Intel Xeon).", "r²SCAN+rVV10 relaxation of a slab in our DFT code, 7 runs (96 to 216 atoms): 127 to 3,808 s each on 16 vCPUs (Intel Xeon).", "r²SCAN+rVV10 single point of a slab in our DFT code, 5 runs (96 to 216 atoms): 66 to 339 s each on 16 vCPUs (Intel Xeon).", "HSE06 band edges of BiF₃, at listed points and over the zone, in our DFT code (16 atoms): 13 s on 16 vCPUs (AMD EPYC).", "HSE06 band edges of BiF₃ over the zone, without and with spin–orbit coupling, each started from r²SCAN, in our DFT code (16 atoms): 72 s on 16 vCPUs (Intel Xeon).", "HSE06 band edges of BP, at listed points and over the zone, in our DFT code (2 atoms): 7 s on 16 vCPUs (AMD EPYC)."]}